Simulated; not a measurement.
{"material": "P4₂/mnm FeF₂(101) on C2/c CaAl₄O₇(100)", "family": "junctions of semiconductors and insulators", "design": {"substrate": "CaAl4O7", "film": "FeF2", "fit": 1}, "method": "One abrupt interface between two stoichiometric slabs in vacuum, at 0 K, with the film strained to the substrate. Indices are on the axes of each space group's standard setting. Each crystal was relaxed beforehand in r²SCAN+rVV10 in VASP. The learned potential PET-MAD ranked its faces and endings, and with D3 chose the arrangement, and but for magnetic metals and some other magnets set the film's thinning and inner displacements and each slab's far face, which DFT holds as they are. r²SCAN+rVV10 in our DFT code (PAW, 480 eV, dipole correction) relaxed up to 6 Å on each side of the interface, and the same atoms of each slab alone, for up to three pairs of endings. The values are those of the pair with the highest work of separation less the cost of its two cuts, which is the potential's less what the bare slabs gain in DFT. Band edges are those of the unstrained bulk crystals in HSE06, plus any spin–orbit shift from r²SCAN in VASP, lined up by the atoms' potentials in each slab's middle, and followed to the interface along any field there.", "check_against_measurements": {"summary": "The valence offsets were compared with published measurements on 103 pairs, whatever face was measured, and the conduction offsets on 40, many of them derived from measured gaps. They were 0.91 and 0.93 eV off (root mean square). Half of the valence offsets were within 0.38 eV, but 19 missed by over 1 eV, and the worst by 3.9 eV. Sorted afterwards, those with a face that is said to be made neutral by a partly filled plane, or with a warning of a field, did no better than predicting no change, and those with a gap of over 6 eV were about 1.2 eV off. The work and the dipole are unchecked. About a fifth of the library was added after this comparison: most of its magnets, ordered alloys and semimetals, every crystal of over 24 atoms, and those with Pr, Nd or a noble gas.", "properties": {"valence offset": {"bar": "missed, with a mean error in a change of 0.92 eV, against a bar of 0.35 and 1.76 for predicting no change", "least_change_taken_as_resolved": "0.95 eV"}, "conduction offset": {"bar": "missed, with a mean error in a change of 0.70 eV, against a bar of 0.35 and 1.42 for predicting no change", "least_change_taken_as_resolved": "0.95 eV"}}}, "warnings": ["HSE06 can miss a magnet's gap by over 1 eV. It makes those of iron(III)'s and chromium(III)'s oxides too wide, and those of manganese(II)'s compounds too narrow.", "Nothing tests how far the two crystals would react in time, or whether this interface could be grown. Other faces, endings or oxygen contents can give very different values."], "caution": "Some of these results are doubtful; see the notes after them.", "substrate": {"formula": "CaAl4O7", "space_group": "C2/c", "lattice_lengths_A": [12.825, 8.862, 5.441], "face": "(100)", "cells_in_the_ending": 1, "outer_planes_before_relaxing": "CaO, Al₂O₄ at 1.4 Å, Al₂ at 2.0 Å, O₂ at 2.4 Å (the cut goes through a plane of Ca₂O₂, and leaves it partly filled, with CaO)", "on_the_relaxed_bare_face": "each element's outermost atom lies at a depth of 0.0 Å for O, 0.4 Å for Ca and 1.1 Å for Al", "hse06_gap_eV": 5.88, "r2scan_rvv10_gap_without_spin_orbit_coupling_eV": 4.73, "spin_orbit_coupling_included": false, "bare_ionisation_energy_eV": 6.99, "bare_electron_affinity_eV": 1.11}, "film": {"formula": "FeF2", "space_group": "P4_2/mnm", "lattice_lengths_A": [4.618, 4.618, 3.331], "face": "(101)", "cells_in_the_ending": 1, "outer_planes_before_relaxing": "F₂, Fe₂ at 0.8 Å, F₂ at 1.6 Å, F₂ at 2.7 Å", "on_the_relaxed_bare_face": "each element's outermost atom lies at a depth of 0.0 Å for F and 0.8 Å for Fe", "space_group_note": "The group is that without the spins. The cell was relaxed in a magnetic order of lower symmetry.", "note": "The lattice lengths are the unstrained crystal's, and the bare levels the strained film's.", "hse06_gap_eV": 3.71, "r2scan_rvv10_gap_without_spin_orbit_coupling_eV": 1.29, "spin_orbit_coupling_included": false, "bare_ionisation_energy_eV": 6.13, "bare_electron_affinity_eV": 2.42}, "fit": "2 cells of FeF₂(101) on 1 of CaAl₄O₇(100), with [10-1] along [001], in 48.2 Å² and 180 atoms; the film is strained by −4.1% and −4.4% in the plane and +5.1% along its normal", "values": {"valence_offset_eV": 2.22, "conduction_offset_eV": 0.05, "work_of_separation_J_per_m2": 1.31, "shortest_distance_across_A": 1.81, "interface_dipole_eV": 1.36, "alignment": "between types I and II, as the two conduction edges are nearly level"}, "standard_errors": {}, "definitions": {"valence_offset_eV": "The film's valence edge less the substrate's.", "conduction_offset_eV": "The film's conduction edge less the substrate's.", "work_of_separation_J_per_m2": "The energy to part the interface into two relaxed slabs, with the film still strained.", "shortest_distance_across_A": "The shortest distance between an atom of the substrate and one of the film.", "interface_dipole_eV": "How far joining raises the film's levels against the substrate's, from where a common vacuum level puts them."}, "search": ["the learned potential PET-MAD, with D3's dispersion, relaxed 32 placings, and has a work of separation of 1.39 J/m² for this one", "CaAl₄O₇ ends, before relaxing and in one cell of its face, in CaO, Al₂O₄ at 1.4 Å, Al₂ at 2.0 Å, O₂ at 2.4 Å (the cut goes through a plane of Ca₂O₂, and leaves it partly filled, with CaO)", "FeF₂ ends, before relaxing and in one cell of its face, in F₂, Fe₂ at 0.8 Å, F₂ at 1.6 Å, F₂ at 2.7 Å", "the potential has no spin, and was given Zn in place of Fe"], "other_endings": [], "bonding": "shortest distance across 1.81 Å (F–Al, the film's atom first); contacts within 1.17 times their covalent radii and 0.7 Å of both atoms' shortest: F–Al 2.1 per nm² at 1.81 Å, Fe–O 6.2 per nm² at 1.91–2.04 Å, F–Ca 6.2 per nm² at 2.33–2.54 Å, Fe–Ca 2.1 per nm² at 2.89 Å", "magnetism": ["bulk FeF₂ is antiferromagnetic, with 3.7 µB on Fe, which came lowest from 7 collinear starts in VASP's r²SCAN before it was relaxed; longer and non-collinear orders weren't tried, and the real crystal's may differ", "in our DFT code's spheres, which differ from VASP's, its magnetic atoms nearest the interface have 3.3 to 3.4 µB on Fe, against 3.3 µB on Fe at the bare face; inside the slab they have 3.3 to 3.4 µB on Fe", "FeF₂'s cells are counted as magnetic ones, and its slab's moments needn't cancel", "with spins started as in the bulk, the joined cell has 0.0 µB, and its parts 0.0"], "moments_of_the_structures_atoms_bohr_magnetons": [-0.0, -0.0, -0.0, 0.0, 0.0, -0.0, -0.0, -0.0, 0.0, 0.0, -0.0, 0.0, -0.0, -0.0, 0.0, -0.0, -0.0, -0.0, -0.0, 0.0, -0.0, -0.0, 0.0, -0.0, -0.0, 0.0, -0.0, 0.0, 0.0, -0.0, -0.0, 0.0, -0.0, 0.0, -0.0, 0.0, 0.0, -0.0, -0.0, 0.0, 0.0, -0.0, -0.0, -0.0, -0.0, 0.0, -0.0, -0.0, 0.0, -0.0, -0.0, 0.0, -0.0, -0.0, -0.0, 0.0, 0.0, -0.0, -0.0, -0.0, 0.0, -0.0, -0.0, 0.0, -0.0, -0.0, -0.0, 0.05, -0.0, -0.05, -0.0, -0.06, 0.01, -0.01, 3.32, -3.32, -0.02, 0.02, -0.02, 0.02, 3.35, -3.35, -0.01, 0.01, -0.01, 0.01, 3.35, -3.34, -0.0, 0.0, -0.0, 0.0, 3.35, -3.35, -0.0, 0.0, -0.0, 0.0, 3.35, -3.35, -0.0, 0.0, -0.0, 0.0, 3.35, -3.35, -0.0, 0.0, -0.0, 0.0, 3.36, -3.35, -0.0, 0.0, 0.01, -0.0, 3.32, -3.35, 0.03, 0.01, -0.02, -0.01, 3.34, -3.38, 0.01, 0.02, 0.01, -0.01, 3.32, -3.32, -0.02, 0.02, -0.02, 0.02, 3.35, -3.35, -0.01, 0.01, -0.01, 0.01, 3.35, -3.34, -0.0, 0.0, -0.0, 0.0, 3.35, -3.35, -0.0, 0.0, -0.0, 0.0, 3.35, -3.35, -0.0, 0.0, -0.0, 0.0, 3.35, -3.35, -0.0, 0.0, -0.0, 0.0, 3.36, -3.35, -0.0, 0.01, -0.01, 0.01, 3.33, -3.36, -0.01, -0.02, -0.02, 0.05, 3.32, -3.3, 0.02, 0.02], "structure": {"cell_A": [[5.441, 0.0, 0.0], [0.0, 8.862, 0.0], [0.0, 0.0, 56.0]], "symbols": "Ca O O O O O Al Al Al Al O O O O Al Al Al Al O O O O Ca Ca O O O O O O Al Al Al Al O O O O Al Al Al Al O O O O Ca Ca O O O O O O Al Al Al Al O O O O Al Al Al Al O O O O Ca O F F Fe Fe F F F F Fe Fe F F F F Fe Fe F F F F Fe Fe F F F F Fe Fe F F F F Fe Fe F F F F Fe Fe F F F F Fe Fe F F F F Fe Fe F F F F Fe Fe F F F F Fe Fe F F F F Fe Fe F F F F Fe Fe F F F F Fe Fe F F F F Fe Fe F F F F Fe Fe F F F F Fe Fe F F F F Fe Fe F F", "substrate_atoms": 72, "positions_from_the_learned_potential_A": [[4.06, 6.54, 7.14], [3.19, 8.64, 6.73], [0.12, 5.06, 7.78], [3.0, 4.48, 7.55], [2.23, 6.87, 8.41], [4.98, 2.26, 7.61], [1.89, 8.49, 7.99], [4.22, 0.77, 7.8], [1.7, 5.21, 8.4], [4.45, 3.76, 8.2], [0.09, 8.49, 8.45], [2.78, 0.88, 8.88], [1.53, 4.71, 10.09], [4.25, 3.86, 10.04], [0.11, 8.08, 10.33], [2.83, 0.8, 10.62], [5.41, 4.89, 10.94], [2.74, 3.84, 11.02], [4.89, 6.55, 10.84], [2.26, 2.24, 11.34], [1.69, 8.39, 11.02], [4.46, 0.39, 11.05], [0.4, 1.71, 12.47], [3.12, 7.16, 12.47], [0.4, 4.14, 12.47], [3.12, 4.72, 12.47], [1.82, 0.47, 13.88], [4.54, 8.4, 13.88], [4.12, 2.26, 13.93], [1.4, 6.6, 13.93], [3.6, 3.91, 13.95], [0.88, 4.95, 13.95], [3.44, 0.77, 14.48], [0.72, 8.1, 14.48], [2.04, 3.93, 14.84], [4.76, 4.94, 14.84], [3.33, 0.5, 16.25], [0.61, 8.36, 16.25], [1.93, 3.66, 16.61], [4.65, 5.2, 16.61], [1.76, 0.52, 17.14], [4.48, 8.34, 17.14], [1.25, 2.17, 17.15], [3.97, 6.69, 17.15], [3.54, 3.96, 17.2], [0.82, 4.9, 17.2], [2.24, 6.14, 18.61], [4.96, 2.73, 18.61], [2.24, 8.57, 18.61], [4.96, 0.29, 18.61], [3.7, 4.9, 19.99], [0.97, 4.01, 19.99], [0.48, 6.72, 20.16], [3.19, 2.19, 19.9], [5.39, 8.36, 20.13], [2.66, 0.57, 20.07], [5.29, 5.18, 20.68], [2.59, 3.67, 20.54], [3.81, 8.5, 20.99], [1.12, 0.57, 21.02], [5.2, 4.66, 22.44], [2.56, 3.69, 22.29], [3.67, 8.01, 22.71], [0.96, 0.63, 22.81], [3.54, 4.9, 23.33], [1.05, 3.71, 23.23], [2.95, 6.46, 22.83], [0.48, 2.11, 23.64], [5.32, 8.18, 23.18], [2.53, 0.25, 23.53], [1.23, 6.76, 24.41], [1.96, 4.6, 24.48], [1.56, 0.89, 49.27], [4.28, 1.62, 49.27], [2.67, 2.23, 48.44], [5.39, 0.28, 48.44], [3.72, 8.22, 47.71], [1.0, 7.58, 47.71], [5.35, 0.93, 46.51], [2.63, 1.58, 46.51], [0.96, 2.4, 45.76], [3.68, 0.12, 45.76], [2.06, 8.2, 44.92], [4.78, 7.6, 44.92], [3.66, 0.98, 43.85], [0.96, 1.53, 43.87], [4.73, 2.37, 43.02], [2.01, 0.15, 43.01], [0.36, 8.18, 42.18], [3.06, 7.64, 42.16], [1.8, 0.98, 41.01], [4.54, 1.53, 41.03], [2.87, 2.37, 40.18], [0.15, 0.15, 40.17], [3.94, 8.18, 39.34], [1.2, 7.64, 39.32], [5.38, 0.98, 38.17], [2.68, 1.53, 38.19], [1.01, 2.37, 37.34], [3.73, 0.15, 37.33], [2.08, 8.18, 36.5], [4.78, 7.64, 36.48], [3.52, 0.98, 35.33], [0.82, 1.53, 35.35], [4.59, 2.37, 34.5], [1.87, 0.15, 34.49], [0.22, 8.18, 33.66], [2.92, 7.64, 33.65], [1.66, 0.98, 32.49], [4.4, 1.53, 32.51], [2.73, 2.37, 31.66], [0.01, 0.15, 31.65], [3.8, 8.18, 30.82], [1.06, 7.64, 30.81], [5.35, 0.97, 29.71], [2.62, 1.61, 29.7], [0.93, 2.42, 28.95], [3.69, 0.18, 28.92], [2.13, 8.26, 28.09], [4.83, 7.56, 28.3], [3.95, 0.82, 26.83], [1.44, 2.09, 26.41], [5.2, 1.67, 25.48], [2.52, 0.6, 25.5], [0.63, 8.65, 25.67], [3.16, 7.53, 25.48], [1.56, 5.32, 49.27], [4.28, 6.05, 49.27], [2.67, 6.66, 48.44], [5.39, 4.71, 48.44], [3.72, 3.79, 47.71], [1.0, 3.15, 47.71], [5.35, 5.36, 46.51], [2.63, 6.01, 46.51], [0.96, 6.83, 45.76], [3.68, 4.55, 45.76], [2.06, 3.77, 44.92], [4.78, 3.17, 44.92], [3.66, 5.42, 43.85], [0.96, 5.96, 43.87], [4.73, 6.8, 43.02], [2.01, 4.58, 43.01], [0.36, 3.75, 42.18], [3.06, 3.2, 42.16], [1.8, 5.42, 41.01], [4.54, 5.96, 41.03], [2.87, 6.8, 40.18], [0.15, 4.58, 40.17], [3.94, 3.75, 39.34], [1.2, 3.2, 39.32], [5.38, 5.42, 38.17], [2.68, 5.96, 38.19], [1.01, 6.8, 37.34], [3.73, 4.58, 37.33], [2.08, 3.75, 36.5], [4.78, 3.2, 36.48], [3.52, 5.42, 35.33], [0.82, 5.96, 35.35], [4.59, 6.8, 34.5], [1.87, 4.58, 34.49], [0.22, 3.75, 33.66], [2.92, 3.2, 33.65], [1.66, 5.42, 32.49], [4.4, 5.96, 32.51], [2.73, 6.8, 31.66], [0.01, 4.58, 31.65], [3.8, 3.75, 30.82], [1.06, 3.2, 30.81], [0.05, 5.35, 29.68], [2.73, 5.96, 29.75], [1.16, 6.79, 28.86], [3.83, 4.5, 28.96], [2.07, 3.79, 28.16], [4.83, 3.09, 28.01], [3.59, 5.31, 27.12], [0.91, 6.1, 26.73], [4.58, 6.86, 26.51], [2.39, 3.99, 26.23], [4.59, 5.37, 24.73], [3.64, 2.74, 25.15]], "relaxed_positions_A": [[4.06, 6.54, 7.14], [3.19, 8.64, 6.73], [0.12, 5.06, 7.78], [3.0, 4.48, 7.55], [2.23, 6.87, 8.41], [4.98, 2.26, 7.61], [1.89, 8.49, 7.99], [4.22, 0.77, 7.8], [1.7, 5.21, 8.4], [4.45, 3.76, 8.2], [0.09, 8.49, 8.45], [2.78, 0.88, 8.88], [1.53, 4.71, 10.09], [4.25, 3.86, 10.04], [0.11, 8.08, 10.33], [2.83, 0.8, 10.62], [5.41, 4.89, 10.94], [2.74, 3.84, 11.02], [4.89, 6.55, 10.84], [2.26, 2.24, 11.34], [1.69, 8.39, 11.02], [4.46, 0.39, 11.05], [0.4, 1.71, 12.47], [3.12, 7.16, 12.47], [0.4, 4.14, 12.47], [3.12, 4.72, 12.47], [1.82, 0.47, 13.88], [4.54, 8.4, 13.88], [4.12, 2.26, 13.93], [1.4, 6.6, 13.93], [3.6, 3.91, 13.95], [0.88, 4.95, 13.95], [3.44, 0.77, 14.48], [0.72, 8.1, 14.48], [2.04, 3.93, 14.84], [4.76, 4.94, 14.84], [3.33, 0.5, 16.25], [0.61, 8.36, 16.25], [1.93, 3.66, 16.61], [4.65, 5.2, 16.61], [1.76, 0.52, 17.14], [4.48, 8.34, 17.14], [1.25, 2.17, 17.15], [3.97, 6.69, 17.15], [3.54, 3.96, 17.2], [0.82, 4.9, 17.2], [2.24, 6.14, 18.61], [4.96, 2.73, 18.61], [2.24, 8.57, 18.61], [4.96, 0.29, 18.61], [3.7, 4.91, 20.0], [0.96, 4.01, 20.0], [0.49, 6.72, 20.18], [3.2, 2.19, 19.91], [5.39, 8.36, 20.12], [2.66, 0.58, 20.06], [5.28, 5.18, 20.67], [2.59, 3.67, 20.53], [3.82, 8.49, 20.98], [1.1, 0.59, 21.0], [5.19, 4.67, 22.43], [2.56, 3.68, 22.29], [3.66, 8.02, 22.68], [0.93, 0.65, 22.78], [3.53, 4.9, 23.32], [1.05, 3.72, 23.21], [2.96, 6.46, 22.82], [0.48, 2.12, 23.66], [5.31, 8.2, 23.19], [2.5, 0.25, 23.48], [1.23, 6.79, 24.37], [1.94, 4.62, 24.46], [1.75, 0.88, 49.4], [4.47, 1.61, 49.4], [2.86, 2.22, 48.56], [5.58, 0.27, 48.56], [3.91, 8.21, 47.83], [1.19, 7.57, 47.83], [5.54, 0.92, 46.63], [2.82, 1.57, 46.64], [1.15, 2.38, 45.89], [3.87, 0.1, 45.88], [2.25, 8.19, 45.05], [4.97, 7.59, 45.04], [3.85, 0.97, 43.97], [1.15, 1.51, 43.99], [4.92, 2.36, 43.14], [2.2, 0.14, 43.14], [0.55, 8.17, 42.3], [3.25, 7.62, 42.29], [1.99, 0.97, 41.13], [4.73, 1.51, 41.15], [3.06, 2.36, 40.3], [0.34, 0.14, 40.3], [4.13, 8.17, 39.47], [1.39, 7.62, 39.45], [5.57, 0.97, 38.29], [2.87, 1.51, 38.31], [1.2, 2.36, 37.46], [3.92, 0.14, 37.46], [2.27, 8.17, 36.63], [4.97, 7.62, 36.61], [3.71, 0.97, 35.45], [1.01, 1.51, 35.47], [4.78, 2.36, 34.62], [2.06, 0.14, 34.62], [0.41, 8.17, 33.79], [3.11, 7.62, 33.77], [1.85, 0.97, 32.62], [4.59, 1.51, 32.63], [2.92, 2.36, 31.78], [0.2, 0.14, 31.78], [3.99, 8.17, 30.95], [1.25, 7.62, 30.93], [5.45, 0.97, 29.82], [2.72, 1.58, 29.8], [0.99, 2.38, 28.97], [3.74, 0.18, 28.95], [2.08, 8.27, 28.1], [4.84, 7.58, 28.28], [3.93, 0.87, 26.9], [1.41, 2.07, 26.54], [5.14, 1.7, 25.49], [2.5, 0.64, 25.45], [0.61, 8.57, 25.74], [3.12, 7.54, 25.5], [1.75, 5.31, 49.4], [4.47, 6.04, 49.4], [2.86, 6.65, 48.56], [5.58, 4.7, 48.56], [3.91, 3.78, 47.83], [1.19, 3.14, 47.83], [5.54, 5.35, 46.63], [2.82, 6.0, 46.64], [1.15, 6.81, 45.89], [3.87, 4.54, 45.88], [2.25, 3.75, 45.05], [4.97, 3.16, 45.04], [3.85, 5.4, 43.97], [1.15, 5.94, 43.99], [4.92, 6.79, 43.14], [2.2, 4.57, 43.14], [0.55, 3.74, 42.3], [3.25, 3.19, 42.29], [1.99, 5.4, 41.13], [4.73, 5.94, 41.15], [3.06, 6.79, 40.3], [0.34, 4.57, 40.3], [4.13, 3.74, 39.47], [1.39, 3.19, 39.45], [5.57, 5.4, 38.29], [2.87, 5.94, 38.31], [1.2, 6.79, 37.46], [3.92, 4.57, 37.46], [2.27, 3.74, 36.63], [4.97, 3.19, 36.61], [3.71, 5.4, 35.45], [1.01, 5.94, 35.47], [4.78, 6.79, 34.62], [2.06, 4.57, 34.62], [0.41, 3.74, 33.79], [3.11, 3.19, 33.77], [1.85, 5.4, 32.62], [4.59, 5.94, 32.63], [2.92, 6.79, 31.78], [0.2, 4.57, 31.78], [3.99, 3.74, 30.95], [1.25, 3.19, 30.93], [0.14, 5.38, 29.78], [2.83, 5.94, 29.83], [1.2, 6.78, 28.91], [3.88, 4.51, 28.99], [2.04, 3.82, 28.25], [4.8, 3.09, 28.05], [3.56, 5.34, 27.13], [0.94, 5.96, 26.75], [4.64, 6.83, 26.42], [2.23, 4.05, 26.26], [4.58, 5.34, 24.73], [3.49, 2.63, 25.08]], "largest_force_eV_per_A": 0.06}, "notes_on_the_results": {"warnings": ["CaAl₄O₇'s bare levels, and so the dipole, are those of its partly filled plane, and may be far from a real surface's. So may the line-up, where the crystals hardly bond.", "FeF₂'s d shells can be filled in several ways of nearly equal energy, and no lower one was sought, in the bulk or in a slab. Its gap and the work are less sure for that.", "The joined cell has rearranged, moving an atom of F in FeF₂ by 2.0 Å, and another search could end elsewhere.", "The crystals have begun to react or mix, and the values include that. These atoms have lost at least half of their shortest bonds to their own crystal, and are bonded to the other: 1 F of FeF₂ (from Fe to Al)."]}, "run_times": ["structure search with the learned potential PET-MAD and D3 (180 atoms): 534 s on 16 vCPUs (Intel Xeon).", "r²SCAN+rVV10 potentials and edges of a bulk crystal in our DFT code, 2 runs (6 to 24 atoms): 5 to 6 s each on 16 vCPUs (AMD EPYC).", "HSE06 band edges of a bulk crystal in our DFT code, 2 runs (6 to 24 atoms): 11 to 12 s each on 16 vCPUs (AMD EPYC).", "r²SCAN+rVV10 relaxation of a slab in our DFT code, 3 runs (72 to 180 atoms): 46 to 2,248 s each on 16 vCPUs (AMD EPYC).", "r²SCAN+rVV10 single point of a slab in our DFT code (180 atoms): 594 s on 60 vCPUs (AMD EPYC).", "r²SCAN+rVV10 single point of a slab in our DFT code, 2 runs (72 to 108 atoms): 27 to 399 s each on 16 vCPUs (AMD EPYC)."]}